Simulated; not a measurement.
{"property": "nucleation of a metal on a surface: a small cluster", "metal": "Mo", "atoms": 3, "substrate": "W(110), with half a layer of O in threefold hollows (2×1)", "series": ["Mo clusters on W(110), with half a layer of O in threefold hollows (2×1), by the number of atoms", "Clusters of 3 atoms on W(110), with half a layer of O in threefold hollows (2×1), by the metal", "Clusters of 3 Mo atoms, by the substrate"], "slab": "The slab was cut from the bulk crystal, with 4 atomic layers. The lowest 2 are held at the bulk's places. Its cell has 72 atoms.", "method": "Plane-wave PAW DFT, with a dipole correction, a 3×3 k-mesh and 0.15 eV of Gaussian smearing, from which the energies are extrapolated to none. r²SCAN+rVV10 (cutoff 570 eV) chose the structures. RPBE (510 eV) and PBEsol (510 eV) relaxed those again wherever they give a value, with no wider search. All are on r²SCAN+rVV10's lattice. In the DFT code each final energy had a search for lower electronic states with collinear spins, which doesn't try every magnetic order. There is no spin–orbit, zero-point or thermal term, and no vibrations were calculated. The free atom is in each method's lowest state, which needn't be the real atom's.", "search": "The learned potentials PET-MAD-S v1.6.0 and PET-OMat-S v1.0.0 (with D3) and a third one relaxed 594 random, grown and altered starts, some of them as deep as the lone adatom, and any that split or came within 4.3 Å of its periodic image was dropped. r²SCAN+rVV10 at 450 eV on a 2×2 k-mesh shifted off Γ began to relax 11 of their low structures, and went on with 2, of which 1 had the full settings. A potential also chose some of the relaxations' steps, but every structure here ends on DFT's own forces (at most 0.06 eV/Å, or 0.08 in the other relaxed methods). The lone adatom was relaxed from a structure that another search had found.", "definitions": "On the learned potentials most of this metal's clusters break bonds of this surface, so flat and heaped ones aren't compared. The energies are of the lowest structure that was met by relaxing clusters onto the surface, and include any reaction, so the binding against free atoms is only a lower bound. A positive binding is a gain.", "known_errors": "This method missed our own marks against measurements. In r²SCAN+rVV10, dimers' binding on metals had a median error of 47% (0.09 eV; always guessing the measured median gives 34%), too strong in 6 of 14, with the right sign in 10 of 11 changes over 0.1 eV. Lone atoms' binding, nearly all on metals, had a median error of 26% (0.53 eV; always guessing the measured median gives 15%), too strong in 21 of 26, with the right sign in 48 of 62 changes over 0.1 eV. Whether the flat cluster of six is the lower gave the observed wetting in 50 of 59 pairs, and wrongly said 'wets' in 9 and 'does not wet' in 0, while guessing that metals alone are wetted gets 50. No nitride, silica or passivated face was among these. A search of twice the effort from another seed, on 5 random pairs of this sort, ended over 0.1 eV lower for 3 of 10 structures and as much higher for 1 (by at most 0.6 eV, or 4% of that one's binding against free atoms).", "doubts": ["Some of these results are doubtful; see the notes after them."], "energies_eV": {"binding per atom, against lone adatoms": {"r²SCAN+rVV10": 1.24, "RPBE": 1.11, "PBEsol": 1.24}, "energy per atom over the bulk metal": {"r²SCAN+rVV10": 0.87, "RPBE": 0.72, "PBEsol": 0.86}, "binding per atom, against free atoms": {"r²SCAN+rVV10": 5.12, "RPBE": 4.93, "PBEsol": 6.25}}, "agreement_on_the_sign": {"binding per atom, against lone adatoms": "all 3 methods agree"}, "structures_in_r²SCAN+rVV10": {"surface_cell_ang": [[10.95, 0.0], [-3.65, 10.32]], "lowest": {"shape": "planar", "distances_between_neighbours_ang": [2.85, 2.9, 2.91], "each_atom's_nearest_in_the_slab_ang": ["O 2.02, O 2.07", "O 1.82, O 2.00", "O 2.01, O 2.12"], "heights_over_the_clean_slab's_highest_atom_but_H_ang": [0.76, 0.88, 0.79], "slab_bonds_parted": {"O–W": 5}, "largest_move_of_a_slab_atom_but_H_ang": 2.45, "bader_charge_e": 2.15, "atoms'_Hirshfeld_moments_muB": [0.0, 0.0, 0.0], "moment_of_the_cell_muB": 0.0, "work_function_eV": 4.35, "binding_within_the_cluster_lifted_off_and_frozen_eV": 2.34, "binding_of_that_frozen_cluster_to_the_slab_eV": 13.02, "distance_to_its_periodic_image_ang": 8.1, "atoms_from_its_middle_ang": ["Mo 0.15 1.65 -0.05", "Mo 1.37 -0.92 0.07", "Mo -1.52 -0.73 -0.02"], "nearest_slab_atoms_ang": ["O 2.94 -1.84 0.24", "O -0.05 0.02 1.12", "O 0.03 3.64 -0.63", "O -3.47 -1.34 -0.60", "W -0.56 0.36 -2.05", "W 2.21 0.41 -1.96", "W 0.31 -2.19 -1.94", "W -2.31 -2.34 -1.98", "W 1.38 2.93 -2.05", "W -3.25 0.27 -1.97", "W -1.45 2.96 -2.00", "W 3.19 -2.25 -1.72"]}}, "lone_adatom": {"binding_against_the_free_atom_eV": {"r²SCAN+rVV10": 3.88, "RPBE": 3.82, "PBEsol": 5.01}, "in_r²SCAN+rVV10": {"each_atom's_nearest_in_the_slab_ang": ["O 1.81"], "heights_over_the_clean_slab's_highest_atom_but_H_ang": [0.74], "slab_bonds_parted": {"O–W": 2}, "largest_move_of_a_slab_atom_but_H_ang": 1.61, "bader_charge_e": 0.84, "atoms'_Hirshfeld_moments_muB": [0.0], "moment_of_the_cell_muB": 0.0, "work_function_eV": 4.73}}, "free_atom's_unpaired_electrons": {"r²SCAN+rVV10": 6.0, "RPBE": 6.0, "PBEsol": 6.0}, "bulk_metal_cohesive_energy_eV": {"r²SCAN+rVV10": 5.99, "RPBE": 5.65, "PBEsol": 7.12}, "clean_slab_in_r²SCAN+rVV10": {"work_function_eV": 5.13}, "other_runs": "Those of the lone adatom, the clean slab and the other references are in this pair's record of two atoms, and each smaller cluster's in its own.", "notes_on_the_results": {"doubts": ["On the learned potentials, bonds of the slab parted under 72% of the clusters of four that were let down on it. Such structures are many, so a lower one may well have been missed, for the lone adatom too."]}, "run_times": ["relaxations with a learned potential, and not DFT, 2 runs (75 atoms): 13 to 25 s each on one shared H100.", "search for a cluster's structures on the learned potential PET-MAD-S v1.6.0 (75 atoms): 679 s on 8 vCPUs (AMD EPYC).", "search for a cluster's structures on the learned potential PET-OMat-S v1.0.0 (75 atoms): 489 s on 8 vCPUs (AMD EPYC).", "r²SCAN+rVV10 points of a first look at a cluster, in the DFT code, 4 runs (75 atoms): 219 to 1,138 s each on 8 vCPUs (AMD EPYC, Intel Xeon).", "r²SCAN+rVV10 points of a first look at a cluster (first steps chosen on PET-OMat-S v1.0.0, corrected to them), in the DFT code (75 atoms): 499 s on 8 vCPUs (AMD EPYC).", "r²SCAN+rVV10 points of a first look at a cluster (first steps chosen on PET-MAD-S v1.6.0, corrected to them), in the DFT code, 3 runs (75 atoms): 241 to 359 s each on 8 vCPUs (AMD EPYC).", "r²SCAN+rVV10 points that relax a cluster (first steps chosen on PET-MAD-S v1.6.0, corrected to them), in the DFT code (75 atoms): 155 s on 8 vCPUs (AMD EPYC).", "r²SCAN+rVV10 points that relax a cluster, with the search for lower states (first steps chosen on PET-MAD-S v1.6.0, corrected to them), in the DFT code (75 atoms): 1,208 s on 16 vCPUs (Intel Xeon).", "search for a cluster's structures at the lone adatom's depth, on the learned potential PET-MAD-S v1.6.0 (75 atoms): 144 s on 16 vCPUs (AMD EPYC).", "search for a cluster's structures at the lone adatom's depth, on the learned potential PET-OMat-S v1.0.0 (75 atoms): 188 s on 16 vCPUs (AMD EPYC).", "r²SCAN+rVV10 points of a first look at a cluster (first steps chosen on PET-MAD-S v1.6.0, corrected to them), in the DFT code, 2 runs (75 atoms): 22 to 27 s each on one H100.", "r²SCAN+rVV10 points of a first look at a cluster (first steps chosen on PET-OMat-S v1.0.0, corrected to them), in the DFT code (75 atoms): 24 s on one H100.", "r²SCAN+rVV10 points that relax a cluster (first steps chosen on PET-MAD-S v1.6.0, corrected to them), in the DFT code (75 atoms): 23 s on one H100.", "RPBE points that relax a cluster, with the search for lower states (first steps chosen on PET-MAD-S v1.6.0, corrected to them), in the DFT code (75 atoms): 628 s on 16 vCPUs (AMD EPYC).", "PBEsol points that relax a cluster, with the search for lower states (first steps chosen on PET-MAD-S v1.6.0, corrected to them), in the DFT code (75 atoms): 426 s on 16 vCPUs (Intel Xeon).", "r²SCAN+rVV10 single points of a cluster lifted off its slab, with the search for lower states, in the DFT code (3 atoms): 360 s on 8 vCPUs (Intel Xeon)."]}